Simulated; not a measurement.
{"material": "4H SiC(11-20) on P6₃mc AlN(11-20)", "family": "junctions of semiconductors and insulators", "design": {"substrate": "AlN", "film": "SiC 4H", "fit": 1}, "method": "One abrupt interface between two stoichiometric slabs in vacuum, at 0 K, with the film strained to the substrate. Indices are on the axes of each space group's standard setting. Each crystal was relaxed beforehand in r²SCAN+rVV10 in VASP. The learned potential PET-MAD ranked its faces and endings, and with D3 chose the arrangement, and but for magnetic metals and some other magnets set the film's thinning and inner displacements and each slab's far face, which DFT holds as they are. r²SCAN+rVV10 in our DFT code (PAW, 480 eV, dipole correction) relaxed up to 6 Å on each side of the interface, and the same atoms of each slab alone, for up to three pairs of endings. The values are those of the pair with the highest work of separation less the cost of its two cuts, which is the potential's less what the bare slabs gain in DFT. Band edges are those of the unstrained bulk crystals in HSE06, plus any spin–orbit shift from r²SCAN in VASP, lined up by the atoms' potentials in each slab's middle, and followed to the interface along any field there.", "check_against_measurements": {"summary": "The valence offsets were compared with published measurements on 103 pairs, whatever face was measured, and the conduction offsets on 40, many of them derived from measured gaps. They were 0.91 and 0.93 eV off (root mean square). Half of the valence offsets were within 0.38 eV, but 19 missed by over 1 eV, and the worst by 3.9 eV. Sorted afterwards, those with a face that is said to be made neutral by a partly filled plane, or with a warning of a field, did no better than predicting no change, and those with a gap of over 6 eV were about 1.2 eV off. The work and the dipole are unchecked. About a fifth of the library was added after this comparison: most of its magnets, ordered alloys and semimetals, every crystal of over 24 atoms, and those with Pr, Nd or a noble gas.", "properties": {"valence offset": {"bar": "missed, with a mean error in a change of 0.92 eV, against a bar of 0.35 and 1.76 for predicting no change", "least_change_taken_as_resolved": "0.95 eV"}, "conduction offset": {"bar": "missed, with a mean error in a change of 0.70 eV, against a bar of 0.35 and 1.42 for predicting no change", "least_change_taken_as_resolved": "0.95 eV"}}}, "warnings": ["Nothing tests how far the two crystals would react in time, or whether this interface could be grown. Other faces, endings or oxygen contents can give very different values."], "substrate": {"formula": "AlN", "space_group": "P6_3mc", "lattice_lengths_A": [3.102, 3.102, 4.972], "face": "(11-20)", "cells_in_the_ending": 1, "outer_planes_before_relaxing": "Al₂N₂, Al₂N₂ at 1.6 Å", "on_the_relaxed_bare_face": "each element's outermost atom lies at a depth of 0.0 Å for N and 0.2 Å for Al", "hse06_gap_eV": 5.64, "r2scan_rvv10_gap_without_spin_orbit_coupling_eV": 4.88, "spin_orbit_coupling_included": false, "bare_ionisation_energy_eV": 6.84, "bare_electron_affinity_eV": 1.2}, "film": {"formula": "SiC", "space_group": "P6_3mc (4H)", "lattice_lengths_A": [3.074, 3.074, 10.063], "face": "(11-20)", "cells_in_the_ending": 1, "outer_planes_before_relaxing": "Si₄C₄, Si₄C₄ at 1.5 Å", "on_the_relaxed_bare_face": "each element's outermost atom lies at a depth of 0.0 Å for C and 0.2 Å for Si", "note": "The lattice lengths are the unstrained crystal's, and the bare levels the strained film's.", "hse06_gap_eV": 3.14, "r2scan_rvv10_gap_without_spin_orbit_coupling_eV": 2.57, "spin_orbit_coupling_included": false, "bare_ionisation_energy_eV": 6.56, "bare_electron_affinity_eV": 3.42}, "fit": "1 cell of SiC(11-20) on 2 of AlN(11-20), with [1-100] along [1-100], in 53.4 Å² and 192 atoms; the film is strained by +0.9% and −1.2% in the plane and +0.0% along its normal", "values": {"valence_offset_eV": 2.0, "conduction_offset_eV": -0.5, "work_of_separation_J_per_m2": 4.67, "shortest_distance_across_A": 1.82, "interface_dipole_eV": 1.71, "alignment": "straddling (type I), with the lower conduction edge in SiC and the higher valence edge in SiC"}, "standard_errors": {}, "definitions": {"valence_offset_eV": "The film's valence edge less the substrate's.", "conduction_offset_eV": "The film's conduction edge less the substrate's.", "work_of_separation_J_per_m2": "The energy to part the interface into two relaxed slabs, with the film still strained.", "shortest_distance_across_A": "The shortest distance between an atom of the substrate and one of the film.", "interface_dipole_eV": "How far joining raises the film's levels against the substrate's, from where a common vacuum level puts them."}, "search": ["the learned potential PET-MAD, with D3's dispersion, relaxed 32 placings, and has a work of separation of 4.73 J/m² for this one", "AlN ends, before relaxing and in one cell of its face, in Al₂N₂, Al₂N₂ at 1.6 Å", "SiC ends, before relaxing and in one cell of its face, in Si₄C₄, Si₄C₄ at 1.5 Å"], "other_endings": [], "bonding": "shortest distance across 1.82 Å (Si–N, the film's atom first); contacts within 1.17 times their covalent radii and 0.7 Å of both atoms' shortest: Si–N 7.5 per nm² at 1.82–1.87 Å, C–Al 7.5 per nm² at 1.94–2.00 Å, Si–Al 1.9 per nm² at 2.43 Å", "structure": {"cell_A": [[0.0, 5.372, 0.0], [-9.944, 0.0, 0.0], [0.0, 0.0, 50.4]], "symbols": "Al Al N N Al Al N N Al Al N N Al Al N N Al Al N N Al Al N N Al Al N N Al Al N N Al Al N N Al Al N N Al Al N N Al Al N N Al Al N N Al Al N N Al Al N N Al Al N N Al Al N N Al Al N N Al Al N N Al Al N N Al Al N N Al Al N N Al Al N N Al Al N N Si Si Si Si C C C C Si Si Si Si C C C C Si Si Si Si C C C C Si Si Si Si C C C C Si Si Si Si C C C C Si Si Si Si C C C C Si Si Si Si C C C C Si Si Si Si C C C C Si Si Si Si C C C C Si Si Si Si C C C C Si Si Si Si C C C C Si Si Si Si C C C C", "substrate_atoms": 96, "positions_from_the_learned_potential_A": [[-0.1, 0.73, 7.59], [-2.59, 4.64, 7.59], [-1.86, 0.9, 7.42], [-4.35, 4.48, 7.42], [-9.94, 3.57, 8.9], [-2.48, 1.8, 8.9], [-1.89, 3.58, 8.94], [-4.38, 1.79, 8.94], [-0.01, 0.89, 10.52], [-2.49, 4.48, 10.51], [-1.91, 0.91, 10.5], [-4.39, 4.47, 10.5], [-0.01, 3.58, 12.05], [-2.49, 1.79, 12.05], [-1.9, 3.58, 12.05], [-4.39, 1.79, 12.05], [-0.01, 0.9, 13.6], [-2.49, 4.48, 13.6], [-1.91, 0.9, 13.6], [-4.39, 4.48, 13.6], [-0.01, 3.58, 15.15], [-2.49, 1.79, 15.15], [-1.91, 3.58, 15.15], [-4.39, 1.79, 15.15], [-0.01, 0.9, 16.7], [-2.49, 4.48, 16.7], [-1.91, 0.9, 16.7], [-4.39, 4.48, 16.7], [-0.01, 3.58, 18.25], [-2.49, 1.79, 18.25], [-1.91, 3.58, 18.25], [-4.39, 1.79, 18.25], [-0.01, 0.88, 19.79], [-2.49, 4.47, 19.79], [-1.91, 0.88, 19.8], [-4.39, 4.49, 19.79], [-0.02, 3.53, 21.33], [-2.5, 1.77, 21.34], [-1.91, 3.55, 21.35], [-4.4, 1.82, 21.36], [-0.03, 0.8, 22.89], [-2.47, 4.42, 22.89], [-1.91, 0.84, 22.89], [-4.35, 4.55, 22.83], [-9.94, 3.41, 24.44], [-2.5, 1.63, 24.48], [-1.9, 3.44, 24.48], [-4.41, 1.84, 24.47], [-5.07, 0.73, 7.59], [-7.56, 4.64, 7.59], [-6.84, 0.9, 7.42], [-9.32, 4.48, 7.42], [-4.97, 3.57, 8.9], [-7.46, 1.8, 8.9], [-6.87, 3.58, 8.94], [-9.35, 1.79, 8.94], [-4.98, 0.89, 10.52], [-7.47, 4.48, 10.51], [-6.88, 0.91, 10.5], [-9.37, 4.47, 10.5], [-4.98, 3.58, 12.05], [-7.47, 1.79, 12.05], [-6.88, 3.58, 12.05], [-9.36, 1.79, 12.05], [-4.98, 0.9, 13.6], [-7.47, 4.48, 13.6], [-6.88, 0.9, 13.6], [-9.36, 4.48, 13.6], [-4.98, 3.58, 15.15], [-7.47, 1.79, 15.15], [-6.88, 3.58, 15.15], [-9.36, 1.79, 15.15], [-4.98, 0.9, 16.7], [-7.47, 4.48, 16.7], [-6.88, 0.9, 16.7], [-9.36, 4.48, 16.7], [-4.98, 3.58, 18.25], [-7.47, 1.79, 18.25], [-6.88, 3.58, 18.25], [-9.36, 1.79, 18.25], [-4.98, 0.91, 19.79], [-7.47, 4.49, 19.78], [-6.88, 0.91, 19.81], [-9.36, 4.46, 19.81], [-4.98, 3.61, 21.31], [-7.47, 1.84, 21.33], [-6.88, 3.63, 21.34], [-9.36, 1.75, 21.38], [-4.99, 0.95, 22.91], [-7.51, 4.58, 22.84], [-6.88, 0.98, 22.9], [-9.39, 4.38, 22.9], [-4.99, 3.75, 24.32], [-7.43, 1.88, 24.42], [-6.87, 3.81, 24.36], [-9.34, 1.56, 24.53], [-2.51, 1.54, 42.74], [-7.48, 1.15, 42.74], [-4.98, 5.13, 42.71], [-0.0, 2.94, 42.71], [-4.23, 1.33, 42.98], [-9.2, 1.36, 42.98], [-6.7, 4.94, 42.9], [-1.73, 3.12, 42.9], [-2.38, 4.05, 41.46], [-7.35, 4.01, 41.47], [-4.87, 2.24, 41.49], [-9.84, 0.45, 41.49], [-4.24, 4.01, 41.44], [-9.21, 4.05, 41.44], [-6.74, 2.25, 41.45], [-1.76, 0.44, 41.45], [-2.39, 1.35, 39.88], [-7.36, 1.34, 39.88], [-4.88, 4.93, 39.87], [-9.85, 3.13, 39.87], [-4.26, 1.35, 39.91], [-9.24, 1.34, 39.9], [-6.76, 4.92, 39.89], [-1.79, 3.14, 39.89], [-2.39, 4.03, 38.36], [-7.36, 4.03, 38.36], [-4.88, 2.24, 38.36], [-9.85, 0.45, 38.36], [-4.26, 4.03, 38.35], [-9.23, 4.03, 38.35], [-6.76, 2.25, 38.36], [-1.78, 0.44, 38.36], [-2.39, 1.34, 36.82], [-7.36, 1.35, 36.82], [-4.88, 4.93, 36.82], [-9.85, 3.13, 36.82], [-4.26, 1.34, 36.82], [-9.23, 1.34, 36.82], [-6.76, 4.93, 36.82], [-1.79, 3.13, 36.82], [-2.39, 4.03, 35.28], [-7.36, 4.03, 35.28], [-4.88, 2.24, 35.28], [-9.85, 0.44, 35.28], [-4.26, 4.03, 35.28], [-9.23, 4.03, 35.28], [-6.76, 2.25, 35.28], [-1.79, 0.44, 35.28], [-2.39, 1.34, 33.75], [-7.36, 1.35, 33.75], [-4.88, 4.93, 33.75], [-9.85, 3.13, 33.75], [-4.26, 1.34, 33.75], [-9.23, 1.34, 33.75], [-6.76, 4.93, 33.75], [-1.79, 3.13, 33.75], [-2.39, 4.03, 32.21], [-7.36, 4.03, 32.21], [-4.88, 2.24, 32.21], [-9.85, 0.44, 32.21], [-4.26, 4.03, 32.21], [-9.23, 4.03, 32.21], [-6.76, 2.25, 32.21], [-1.79, 0.44, 32.21], [-2.39, 1.35, 30.67], [-7.37, 1.33, 30.69], [-4.88, 4.92, 30.67], [-9.85, 3.14, 30.66], [-4.26, 1.33, 30.68], [-9.24, 1.36, 30.68], [-6.76, 4.92, 30.67], [-1.79, 3.14, 30.66], [-2.39, 4.05, 29.12], [-7.36, 4.0, 29.14], [-4.88, 2.22, 29.15], [-9.86, 0.48, 29.12], [-4.27, 4.01, 29.15], [-9.24, 4.06, 29.14], [-6.76, 2.21, 29.18], [-1.79, 0.47, 29.13], [-2.37, 1.39, 27.58], [-7.39, 1.27, 27.66], [-4.88, 4.89, 27.59], [-9.85, 3.23, 27.57], [-4.24, 1.29, 27.63], [-9.26, 1.42, 27.59], [-6.76, 4.88, 27.59], [-1.79, 3.19, 27.55], [-2.44, 4.16, 26.03], [-7.38, 3.89, 26.09], [-4.91, 2.17, 26.17], [-9.86, 0.59, 26.01], [-4.29, 3.98, 26.13], [-9.22, 4.19, 26.07], [-6.76, 2.13, 26.23], [-1.8, 0.55, 26.02]], "relaxed_positions_A": [[-0.1, 0.73, 7.59], [-2.59, 4.64, 7.59], [-1.86, 0.9, 7.42], [-4.35, 4.48, 7.42], [-9.94, 3.57, 8.9], [-2.48, 1.8, 8.9], [-1.89, 3.58, 8.94], [-4.38, 1.79, 8.94], [-0.01, 0.89, 10.52], [-2.49, 4.48, 10.51], [-1.91, 0.91, 10.5], [-4.39, 4.47, 10.5], [-0.01, 3.58, 12.05], [-2.49, 1.79, 12.05], [-1.9, 3.58, 12.05], [-4.39, 1.79, 12.05], [-0.01, 0.9, 13.6], [-2.49, 4.48, 13.6], [-1.91, 0.9, 13.6], [-4.39, 4.48, 13.6], [-0.01, 3.58, 15.15], [-2.49, 1.79, 15.15], [-1.91, 3.58, 15.15], [-4.39, 1.79, 15.15], [-0.01, 0.9, 16.7], [-2.49, 4.48, 16.7], [-1.91, 0.9, 16.7], [-4.39, 4.48, 16.7], [-0.01, 3.58, 18.25], [-2.49, 1.79, 18.25], [-1.91, 3.58, 18.25], [-4.39, 1.79, 18.25], [-0.01, 0.88, 19.81], [-2.49, 4.47, 19.81], [-1.91, 0.89, 19.8], [-4.39, 4.49, 19.79], [-0.02, 3.53, 21.35], [-2.5, 1.76, 21.36], [-1.9, 3.55, 21.35], [-4.39, 1.82, 21.36], [-0.02, 0.8, 22.93], [-2.46, 4.42, 22.93], [-1.9, 0.84, 22.9], [-4.35, 4.55, 22.83], [-9.93, 3.4, 24.48], [-2.5, 1.63, 24.51], [-1.89, 3.44, 24.48], [-4.4, 1.85, 24.48], [-5.07, 0.73, 7.59], [-7.56, 4.64, 7.59], [-6.84, 0.9, 7.42], [-9.32, 4.48, 7.42], [-4.97, 3.57, 8.9], [-7.46, 1.8, 8.9], [-6.87, 3.58, 8.94], [-9.35, 1.79, 8.94], [-4.98, 0.89, 10.52], [-7.47, 4.48, 10.51], [-6.88, 0.91, 10.5], [-9.37, 4.47, 10.5], [-4.98, 3.58, 12.05], [-7.47, 1.79, 12.05], [-6.88, 3.58, 12.05], [-9.36, 1.79, 12.05], [-4.98, 0.9, 13.6], [-7.47, 4.48, 13.6], [-6.88, 0.9, 13.6], [-9.36, 4.48, 13.6], [-4.98, 3.58, 15.15], [-7.47, 1.79, 15.15], [-6.88, 3.58, 15.15], [-9.36, 1.79, 15.15], [-4.98, 0.9, 16.7], [-7.47, 4.48, 16.7], [-6.88, 0.9, 16.7], [-9.36, 4.48, 16.7], [-4.98, 3.58, 18.25], [-7.47, 1.79, 18.25], [-6.88, 3.58, 18.25], [-9.36, 1.79, 18.25], [-4.98, 0.91, 19.81], [-7.47, 4.49, 19.79], [-6.88, 0.91, 19.8], [-9.36, 4.46, 19.8], [-4.98, 3.61, 21.33], [-7.47, 1.84, 21.35], [-6.88, 3.63, 21.35], [-9.36, 1.74, 21.38], [-4.98, 0.95, 22.93], [-7.51, 4.58, 22.86], [-6.87, 0.98, 22.9], [-9.39, 4.38, 22.91], [-4.97, 3.75, 24.35], [-7.42, 1.88, 24.46], [-6.86, 3.81, 24.37], [-9.33, 1.56, 24.54], [-2.5, 1.54, 42.77], [-7.47, 1.15, 42.77], [-4.97, 5.13, 42.74], [0.0, 2.94, 42.74], [-4.22, 1.34, 43.01], [-9.19, 1.37, 43.01], [-6.69, 4.95, 42.94], [-1.72, 3.12, 42.93], [-2.37, 4.05, 41.5], [-7.34, 4.02, 41.5], [-4.87, 2.25, 41.52], [-9.83, 0.45, 41.52], [-4.23, 4.02, 41.47], [-9.21, 4.06, 41.47], [-6.73, 2.25, 41.48], [-1.76, 0.44, 41.48], [-2.38, 1.36, 39.91], [-7.35, 1.34, 39.91], [-4.87, 4.93, 39.91], [-9.84, 3.14, 39.91], [-4.26, 1.35, 39.94], [-9.23, 1.35, 39.94], [-6.75, 4.92, 39.92], [-1.78, 3.15, 39.92], [-2.38, 4.03, 38.39], [-7.35, 4.03, 38.39], [-4.87, 2.24, 38.39], [-9.84, 0.45, 38.39], [-4.25, 4.03, 38.39], [-9.22, 4.04, 38.39], [-6.75, 2.25, 38.39], [-1.78, 0.45, 38.39], [-2.38, 1.35, 36.85], [-7.35, 1.35, 36.85], [-4.87, 4.93, 36.85], [-9.84, 3.13, 36.85], [-4.25, 1.35, 36.85], [-9.23, 1.35, 36.85], [-6.75, 4.94, 36.85], [-1.78, 3.13, 36.85], [-2.38, 4.03, 35.32], [-7.35, 4.04, 35.32], [-4.87, 2.25, 35.32], [-9.84, 0.45, 35.32], [-4.25, 4.03, 35.32], [-9.23, 4.03, 35.32], [-6.75, 2.25, 35.32], [-1.78, 0.44, 35.32], [-2.38, 1.35, 33.78], [-7.35, 1.35, 33.78], [-4.87, 4.93, 33.78], [-9.84, 3.13, 33.78], [-4.25, 1.35, 33.78], [-9.23, 1.35, 33.78], [-6.75, 4.94, 33.78], [-1.78, 3.13, 33.78], [-2.38, 4.03, 32.24], [-7.35, 4.04, 32.24], [-4.87, 2.25, 32.24], [-9.84, 0.45, 32.24], [-4.25, 4.03, 32.24], [-9.23, 4.03, 32.24], [-6.75, 2.25, 32.24], [-1.78, 0.44, 32.24], [-2.38, 1.35, 30.7], [-7.36, 1.34, 30.72], [-4.87, 4.92, 30.7], [-9.84, 3.15, 30.7], [-4.25, 1.34, 30.71], [-9.23, 1.36, 30.7], [-6.75, 4.92, 30.7], [-1.78, 3.14, 30.69], [-2.39, 4.05, 29.15], [-7.36, 4.0, 29.17], [-4.87, 2.23, 29.18], [-9.85, 0.48, 29.16], [-4.26, 4.02, 29.17], [-9.23, 4.07, 29.17], [-6.75, 2.22, 29.2], [-1.78, 0.47, 29.16], [-2.36, 1.39, 27.61], [-7.38, 1.28, 27.69], [-4.87, 4.9, 27.63], [-9.84, 3.23, 27.61], [-4.23, 1.29, 27.65], [-9.25, 1.43, 27.62], [-6.75, 4.88, 27.61], [-1.77, 3.19, 27.57], [-2.43, 4.15, 26.06], [-7.37, 3.9, 26.12], [-4.9, 2.18, 26.2], [-9.85, 0.59, 26.05], [-4.27, 3.98, 26.14], [-9.21, 4.19, 26.09], [-6.74, 2.13, 26.25], [-1.79, 0.55, 26.04]], "largest_force_eV_per_A": 0.06}, "run_times": ["structure search with the learned potential PET-MAD and D3 (192 atoms): 460 s on 16 vCPUs (AMD EPYC).", "r²SCAN+rVV10 potentials and edges of a bulk crystal in our DFT code, 2 runs (4 to 8 atoms): 4 to 9 s each on 16 vCPUs (AMD EPYC).", "HSE06 band edges of a bulk crystal in our DFT code, 2 runs (4 to 8 atoms): 6 to 8 s each on 16 vCPUs (AMD EPYC, Intel Xeon).", "r²SCAN+rVV10 relaxation of a slab in our DFT code, 3 runs (96 to 192 atoms): 38 to 254 s each on 16 vCPUs (AMD EPYC).", "r²SCAN+rVV10 single point of a slab in our DFT code, 3 runs (96 to 192 atoms): 19 to 59 s each on 16 vCPUs (AMD EPYC)."]}